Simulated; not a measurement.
{"film": "amorphous InGaZnO₄", "defect": "an added N₂ molecule", "series": "N₂ molecules in amorphous InGaZnO₄, from site to site", "method": "Plane-wave PAW DFT in our DFT code, at the one k-point (¼, ¼, ¼) and at the film's own fixed lattice. r²SCAN found the structures, with the middle of a smooth cutoff at 330 eV in the searches and then at 540 eV. HSE06, DD-PBE0 and HISS are single points at those structures, at 510 eV. DD-PBE0 has 1/ε∞ = 0.276 of exact exchange, by the film's calculated ε∞, and HISS is a double range-separated hybrid. An even number of electrons was relaxed without spin, and then tested for a lower magnetic state in r²SCAN, but not in the hybrids. \"HSE06, relaxed\" is no single point, but has each structure converged again in HSE06. At each charge DFT relaxed starting structures about the site. Where a first round of those gave a form of the wanted sort, with an even number of electrons, a learned potential proposed more. The lowest form of that sort was taken, which needn't be the lowest in the cell. Where hops were searched, it then settled, step by step, into any lower minimum that it reaches with its charge kept, either over less than 0.2 eV or, if that minimum is no hop away, by a way no higher than its lowest hop. The film wasn't annealed about it. Only whole, neutral N₂ was searched. The first starts lay within about 3.5 Å of the chosen O, and were followed wherever they relaxed to. No dispersion correction was added, which would lower a molecule's energy in the film. Its turning and rattling are treated as harmonic vibrations, which is crude in a wide void. A formation energy counts from the free molecule at rest. The edges are from a 2×2×2 mesh through Γ. Electrons that spread over more than a quarter of the atoms are the band's, and give no value. Atoms' charges and spins, lengths and harmonic wavenumbers are r²SCAN's, the last with all but the defect's own atoms held. A free energy adds the ideal gases, those atoms' modes and an O₂'s spin states, less the chosen O's three modes for each O of the film that those atoms include or replace, and no other change in the film's vibrations or edges. To see whether the glass itself had relaxed, each of r²SCAN's forms was undone and relaxed, which can miss a gain. A form one hop away wasn't, and may include one. It's the end of a hop that was recorded, and others may end lower. In, Ga and Zn count as bonded to O, F or N within 2.65, 2.35 and 2.5 Å, and to Cl within 0.35 more. Two anions are bonded within 2.1 Å, or 2.3 with Cl. A metal's count of O leaves out an added O₂. Its bond to O is broken or made if it passes that length by 0.15 Å on both sides. Coordinates are in Å from the middle of the defect's anions, or from the O that has most of a lone hole, as are a form's distances to the chosen site and to other forms. The film's change leaves out any atom that is added or taken out, with its bonds.", "film's_making": "The film is modelled by 8 cubic, periodic and stoichiometric cells of 168 atoms, with no surface and no hydrogen of their own. A learned potential cooled each from a melt, at 10 K/ps from 1,900 to 700 K, at no pressure. r²SCAN relaxed the cells to zero pressure, though a cube keeps a shear stress of about 1 GPa, and aged them: it put a vacancy (neutral, and +2) or a proton at each O, or a hydride beside each metal atom, relaxed, undid that and relaxed again, and kept any form that was over 0.04 eV lower with no O–O or metal–metal bond. A wider search can still find lower ones. A sputtered or ALD film isn't made so, and its structure may differ.", "known_errors": "At 30 sites of ten such defects in three compositions, r²SCAN's search was repeated with up to twice the starts and other random shakes. Of their 55 forms, 51 kept their energy within 0.05 eV. The other four differed by 0.3 to 0.5 eV (20 to 35% of r²SCAN's mean gap), two each way, so a search can miss a lower form. In cells four times as large, relaxed again in r²SCAN at the lower cutoff and with no new search, 55 formation energies moved by 0.13 eV, and 39 levels by 0.12 (root mean squares; both about 9% of that gap). Those of charged added O, of two holes and of two trapped electrons moved by up to 0.5. At the same structures, 16 r²SCAN levels differed in VASP by 0.04 eV, and 47 formation energies by 0.08 (root mean squares; 3 and 6% of that gap).", "lab_check": "No energy or level of this defect in an amorphous film was compared with a measurement, so those and their trends with composition are unchecked.", "cell": {"atoms": "In24 Ga24 Zn24 O96", "side_Å": 12.84, "film's_density_g/cm³": 5.84}, "site": "cell 5, site 86, an O that was chosen beside its cell's widest void", "cell's_gap_eV": {"r²SCAN": 1.36, "HSE06": 2.48, "DD-PBE0": 3.43, "HISS": 3.39, "HSE06, relaxed": 2.52}, "charges": [{"charge": "0", "starting_structures": "27", "it_is": "an N₂ molecule", "bonds": ["N–N at 1.099 Å"], "its_anions": [{"atom": "N", "its_metals_(and_how_many_O_each_has)": "In at 2.54 Å (6 O)", "Bader_charge_e": -0.13}, {"atom": "N", "its_metals_(and_how_many_O_each_has)": "none", "Bader_charge_e": -0.01}], "from_the_chosen_site_Å": 2.7, "film's_change": {"furthest_move": "O by 0.21 Å"}, "atoms_within_3.5_Å_xyz": "N 0.21 -0.10 0.50; N -0.21 0.10 -0.50; O 2.01 1.06 -1.51; O -0.14 2.15 1.77; Zn -1.41 -1.88 -1.56; In -0.27 -2.27 1.71; In 2.83 -0.44 -0.21; O 0.37 -1.65 -2.36; O -1.47 2.34 -0.97; Ga -1.57 1.10 2.24; O -2.77 -0.62 -0.96; O -1.37 -0.67 2.59; O 2.00 -2.23 0.35; O -0.63 -3.01 -0.16; O 2.71 1.22 1.20; Ga -2.90 1.25 -0.64; In 0.25 2.33 -2.26", "its_own_atoms'_wavenumbers_cm⁻¹": [2322, 319, 263, 231, 197, 156], "formation_energy_eV": {"r²SCAN": 1.19, "HSE06": 1.6, "DD-PBE0": 1.57, "HISS": 1.45, "HSE06, relaxed": 1.6}, "to_add_for_a_free_energy_eV": {"against": "1 bar of N₂", "100 °C": 0.63}}], "note_on_the_runs": "A run of rough relaxations has up to four, with the time of all and the steps of the longest.", "run_times": ["rough r²SCAN relaxations of a search, in our DFT code, 9 runs (168 to 170 atoms): 52 to 1,089 s each on 4 vCPUs (AMD EPYC, Intel Xeon).", "relaxations with a learned potential, and not DFT (170 atoms): 8 s on one shared H100.", "r²SCAN relaxation and single point, in our DFT code (170 atoms): 256 s on 8 vCPUs (Intel Xeon).", "single points in HSE06, DD-PBE0, HISS, with the search for lower states, in our DFT code (170 atoms): 85 s on one H100.", "HSE06 relaxation and single point, in our DFT code (170 atoms): 28 s on one H100.", "r²SCAN force constants by finite differences, in our DFT code, 2 runs (168 to 170 atoms): 253 to 2,007 s each on 8 vCPUs (AMD EPYC, Intel Xeon).", "the molecule N₂ in each method, with its modes, in our DFT code (2 atoms): 578 s on 8 vCPUs (Intel Xeon).", "r²SCAN relaxation and single point, in our DFT code (168 atoms): 12 s on one H200.", "single points in HSE06, DD-PBE0, HISS, with the search for lower states, in our DFT code (168 atoms): 46 s on one H200.", "HSE06 relaxation and single point, in our DFT code (168 atoms): 19 s on one H200.", "single points in r²SCAN, HSE06, DD-PBE0, HISS, with the search for lower states, in our DFT code (168 atoms): 130 s on one H100.", "single points in HSE06, with the search for lower states, in our DFT code (168 atoms): 35 s on one H200."]}